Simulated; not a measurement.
{"series": "Thermal ALD from Ni(CH2CHCH2)Cp and SiH3N(CH3)2", "what_changes": "the film or its face", "about": "These values are gathered from the members' own records, and the series may have further members that aren't given here. A pair of members is compared in the methods that have both. The methods disagree on it if two put it in opposite orders, each by more than any stated margin, and it's otherwise too close to tell if one is within that margin. Signs are counted likewise. A percentage is null where the mean size is within the margin. Agreement between methods doesn't show that they're right.", "quantities": [{"quantity": "the lowest temperature at which the film grows, limited or not, in K", "methods_and_checks": ["Our own mean-field simulations of thermal ALD on one face of the film, every 25 °C from 50 to 650 °C, with rate constants from plane-wave DFT: rev-vdW-DF2's structures and vibrations, and each functional's single points. Doses are 10 Pa of the precursor for 2 s and 100 Pa of each co-reactant for 10 s. optB88-vdW is close kin to rev-vdW-DF2, and RPBE has no dispersion, which can give a molecule a false barrier to landing. The model has only the film's own surface and buries free carbon only where a quantity says so, so it can miss the decomposition that ends a real window. It assumes that by-products never return, so that an uphill cycle can run, that a dose of Si or B limits itself, and that just one layer of a compound film can react in a cycle, and mixes freely. It also assumes that H and a co-reactant's own species don't crowd the precursor's, though in DFT's layers they do. Many windows rest on that, so a note gives rev-vdW-DF2's value with shared crowding where it differs. Each cycle has its own list of steps, whose choice can change a carbon-bearing precursor's growth hundreds of times, and decide whether there is any. A full layer can jam, since a step's products need their whole size in it, which can give a false lack of growth. Growth can be very sensitive to those sizes: making one residue 7% smaller cut one cycle's a hundredfold, and giving fragments that differ only in H their own sizes, in place of one, moved some onsets by over 200 K, in several functionals alike. Growth counts as the film's where it's near its composition, the precursor doesn't go on depositing with its residues, and no one foreign solid stays favoured, with over one atom a nm² of its foreign elements on the face, through all the doses (in unlimited growth, the precursor's) of the last cycle, or of most of the last ones where they swing. One usually is after some dose, so a real film may be impure. Growth doesn't count as self-limited where a longer dose of the precursor, or of a co-reactant with Al or Zn, was found to raise the deposit steeply, to several layers. All four functionals put every checked deposition from a halide, a carbonyl or RuO4 too far uphill, by about half of its enthalpy's mean size, so a lack of growth, or etching, may be false even where they agree. This model missed our pass mark against published processes (70% of each outcome right, and temperatures within 50 K, better than guessing their median and 75% in order). So did an earlier version, whose cases guided its changes. It ran at its own doses, on flat faces, and is fitted to no case, but wasn't built blind to any. Growth counted, self-limited or not, at any temperature that the paper tried, unless one foreign solid stayed favoured. The figures are rev-vdW-DF2's. Its new cases are too few for a pass. Of 6 processes that grew the metal, it grew it in 3, but all of those are just old cases with one more dose. In 6 that grew an oxide or a nitride, it grew no metal, but nothing else either. For 7 precursors, its temperatures of decomposition were a mean 219 K from the published ones (42% of the absolute temperature; +162 K with its sign), or 120 K (23%; +40 K) if their carbon can become graphite, against 85 K for guessing their median. Many of the published ones are only upper bounds, and one is disputed. On the old cases, which are no test of the changes, it grew the metal in 19 of the 24 that did (RPBE in 4, and rev-vdW-DF2 in 2 if every adsorbate crowds every other), and wrongly in 3 of the 11 that didn't. It was off by 78 K (16%; +58 K) in 18 lowest reported temperatures of growth, against 47 K for guessing, and by 267 K (50%; +255 K) in 8 of decomposition, or 126 K (24%; +37 K) with graphite, against 86 K. Temperatures outside 50 to 650 °C count as those ends, and without graphite 9 of the 15 precursors didn't decompose below 650 °C. Most of the processes that grew the metal burn the ligands of Ru, Rh or Ir, and none confirms the model's growth from a chloride, or of a silicide or an aluminide. The model also missed our pass mark on published processes for Co, Cu, Ni, Pt, W and four nitrides, with no silicide or aluminide among them. They were listed beforehand, but the model was then changed after runs on closely related cycles, and a few weren't calculated. In rev-vdW-DF2 it grew the metal in 13 of 15 that did (7 if every adsorbate crowds every other, and 4 in RPBE), though two of those were only a Cu precursor's own decomposition. The count stayed at 13 until more of nitrogen's steps were added, which made it 14, but that came after these results had been seen, so the gain is no test. It grew the metal in just 2 of 12 more that had been set aside as poorer tests. It grew a conducting nitride in 2 of 10 that did, and only from 450 °C. Of 28 that gave an oxide, another nitride or nothing, it wrongly grew the conductor in 11 (4 with that crowding), and nothing in 14. With O₂ or O₃ as the only co-reactant, all 12 processes of Co, Cu, Ni and W really gave oxides, but it gave the metal in 7. It was off by a mean 122 K (23% of the absolute temperature; +89 K with its sign) in 11 lowest reported temperatures of growth, most of all on the nitrides, against 79 K for guessing their median. In 11 temperatures of decomposition, many only bounds and none on Cu or Ni, it was off by 264 K (51%; +264 K), or 135 K (26%; +84 K) with graphite, against 66 K. Those figures count as 650 °C the 2 that didn't grow below that, and the 7 that didn't decompose (1 with graphite)."], "members": [{"member": "NiSi(010)", "note": "None up to 923 K in rev-vdW-DF2, r²SCAN+rVV10 and optB88-vdW. The cycles already deposit from 323 K in optB88-vdW (solid Si3N4), and only the favouring of that solid keeps this from counting. How much of it would form wasn't calculated. Any metal from the precursor by itself grows at this compound face's rates, though it would soon cover the face, so such growth may be false. As the precursor lands, a ligand already lets go of much of its hold on the metal, so its binding includes that, and its first barriers aren't those of the whole molecule. Whether a search finds such a form is partly chance, and can make similar precursors' binding differ by over 2 eV. The precursor's carbon has no sink in the model's main runs, so any that stays shuts the face, and limits the growth by assumption. A lack of deposition by the precursor alone, or a window's upper end, is therefore no sign that it's stable. In the other limit, if its carbon can also become graphite with no barrier, which may be too easy, the precursor alone first goes on depositing at 175 °C in rev-vdW-DF2. Only bare C atoms and chains become graphite, so any other fragments can jam the face, and delay that by over 100 K. Growth counts as self-limited at 450 to 475 °C in RPBE, though it's unlimited at a lower temperature. Only thresholds tell the two apart, so it may still rise in step with the dose. At 125 °C in r²SCAN+rVV10 the cycles don't settle, but swing, and their mean is given. Such swings need the model's uniform layer, and may not be real. Near or below the simulated amounts of Ni*, DFT's layers rebuild the face or react, so their saturation is unsure, and a real face may go on reacting.", "RPBE": 348.0}, {"member": "NiSi(111)", "note": "None up to 923 K in rev-vdW-DF2, r²SCAN+rVV10, optB88-vdW and RPBE. The precursor's carbon has no sink in the model's main runs, so any that stays shuts the face, and limits the growth by assumption. A lack of deposition by the precursor alone, or a window's upper end, is therefore no sign that it's stable. In the other limit, if its carbon can also become graphite with no barrier, which may be too easy, the precursor alone still stops up to 650 °C in rev-vdW-DF2. Other residues, or fragments that don't reach bare C, can still shut the face, so that is no sign of stability either."}, {"member": "NiSi₂(111)", "note": "None up to 923 K in RPBE. With shared crowding, 898 K. At 300 °C rev-vdW-DF2 favours solid C after Ni(CH2CHCH2)Cp, by 1.19 eV an atom. The model keeps such atoms on top, for another dose to remove, so a real film may be less pure, or that solid. Any metal from the precursor by itself grows at this compound face's rates, though it would soon cover the face, so such growth may be false. The precursor's carbon has no sink in the model's main runs, so any that stays shuts the face, and limits the growth by assumption. A lack of deposition by the precursor alone, or a window's upper end, is therefore no sign that it's stable. In the other limit, if its carbon can also become graphite with no barrier, which may be too easy, the precursor alone first goes on depositing at 550 °C in rev-vdW-DF2. Only bare C atoms and chains become graphite, so any other fragments can jam the face, and delay that by over 100 K. At 125 °C in rev-vdW-DF2 the cycles don't settle, but swing, and their mean is given. Such swings need the model's uniform layer, and may not be real. In rev-vdW-DF2 at 100 °C a dose converts or removes nearly all of the main solid in the one layer within reach, so with a deeper reach it might go on.", "rev-vdW-DF2": 398.0, "r²SCAN+rVV10": 448.0, "optB88-vdW": 423.0}, {"member": "δ-Ni₂Si(100)", "note": "None up to 923 K in rev-vdW-DF2, r²SCAN+rVV10, optB88-vdW and RPBE. Any metal from the precursor by itself grows at this compound face's rates, though it would soon cover the face, so such growth may be false. As the precursor lands, a ligand already lets go of much of its hold on the metal, so its binding includes that, and its first barriers aren't those of the whole molecule. Whether a search finds such a form is partly chance, and can make similar precursors' binding differ by over 2 eV. The precursor's carbon has no sink in the model's main runs, so any that stays shuts the face, and limits the growth by assumption. A lack of deposition by the precursor alone, or a window's upper end, is therefore no sign that it's stable. In the other limit, if its carbon can also become graphite with no barrier, which may be too easy, the precursor alone first goes on depositing at 475 °C in rev-vdW-DF2. Only bare C atoms and chains become graphite, so any other fragments can jam the face, and delay that by over 100 K. Near or below the simulated amounts of Si*, DFT's layers rebuild the face or react, so their saturation is unsure, and a real face may go on reacting."}]}, {"quantity": "the lowest temperature at which the precursor by itself goes on depositing its metal, or a carbide, nitride, oxide or phosphide of it, in K", "methods_and_checks": ["Our own mean-field simulations of thermal ALD on one face of the film, every 25 °C from 50 to 650 °C, with rate constants from plane-wave DFT: rev-vdW-DF2's structures and vibrations, and each functional's single points. Doses are 10 Pa of the precursor for 2 s and 100 Pa of each co-reactant for 10 s. optB88-vdW is close kin to rev-vdW-DF2, and RPBE has no dispersion, which can give a molecule a false barrier to landing. The model has only the film's own surface and buries free carbon only where a quantity says so, so it can miss the decomposition that ends a real window. It assumes that by-products never return, so that an uphill cycle can run, that a dose of Si or B limits itself, and that just one layer of a compound film can react in a cycle, and mixes freely. It also assumes that H and a co-reactant's own species don't crowd the precursor's, though in DFT's layers they do. Many windows rest on that, so a note gives rev-vdW-DF2's value with shared crowding where it differs. Each cycle has its own list of steps, whose choice can change a carbon-bearing precursor's growth hundreds of times, and decide whether there is any. A full layer can jam, since a step's products need their whole size in it, which can give a false lack of growth. Growth can be very sensitive to those sizes: making one residue 7% smaller cut one cycle's a hundredfold, and giving fragments that differ only in H their own sizes, in place of one, moved some onsets by over 200 K, in several functionals alike. Growth counts as the film's where it's near its composition, the precursor doesn't go on depositing with its residues, and no one foreign solid stays favoured, with over one atom a nm² of its foreign elements on the face, through all the doses (in unlimited growth, the precursor's) of the last cycle, or of most of the last ones where they swing. One usually is after some dose, so a real film may be impure. Growth doesn't count as self-limited where a longer dose of the precursor, or of a co-reactant with Al or Zn, was found to raise the deposit steeply, to several layers. All four functionals put every checked deposition from a halide, a carbonyl or RuO4 too far uphill, by about half of its enthalpy's mean size, so a lack of growth, or etching, may be false even where they agree. This model missed our pass mark against published processes (70% of each outcome right, and temperatures within 50 K, better than guessing their median and 75% in order). So did an earlier version, whose cases guided its changes. It ran at its own doses, on flat faces, and is fitted to no case, but wasn't built blind to any. Growth counted, self-limited or not, at any temperature that the paper tried, unless one foreign solid stayed favoured. The figures are rev-vdW-DF2's. Its new cases are too few for a pass. Of 6 processes that grew the metal, it grew it in 3, but all of those are just old cases with one more dose. In 6 that grew an oxide or a nitride, it grew no metal, but nothing else either. For 7 precursors, its temperatures of decomposition were a mean 219 K from the published ones (42% of the absolute temperature; +162 K with its sign), or 120 K (23%; +40 K) if their carbon can become graphite, against 85 K for guessing their median. Many of the published ones are only upper bounds, and one is disputed. On the old cases, which are no test of the changes, it grew the metal in 19 of the 24 that did (RPBE in 4, and rev-vdW-DF2 in 2 if every adsorbate crowds every other), and wrongly in 3 of the 11 that didn't. It was off by 78 K (16%; +58 K) in 18 lowest reported temperatures of growth, against 47 K for guessing, and by 267 K (50%; +255 K) in 8 of decomposition, or 126 K (24%; +37 K) with graphite, against 86 K. Temperatures outside 50 to 650 °C count as those ends, and without graphite 9 of the 15 precursors didn't decompose below 650 °C. Most of the processes that grew the metal burn the ligands of Ru, Rh or Ir, and none confirms the model's growth from a chloride, or of a silicide or an aluminide. The model also missed our pass mark on published processes for Co, Cu, Ni, Pt, W and four nitrides, with no silicide or aluminide among them. They were listed beforehand, but the model was then changed after runs on closely related cycles, and a few weren't calculated. In rev-vdW-DF2 it grew the metal in 13 of 15 that did (7 if every adsorbate crowds every other, and 4 in RPBE), though two of those were only a Cu precursor's own decomposition. The count stayed at 13 until more of nitrogen's steps were added, which made it 14, but that came after these results had been seen, so the gain is no test. It grew the metal in just 2 of 12 more that had been set aside as poorer tests. It grew a conducting nitride in 2 of 10 that did, and only from 450 °C. Of 28 that gave an oxide, another nitride or nothing, it wrongly grew the conductor in 11 (4 with that crowding), and nothing in 14. With O₂ or O₃ as the only co-reactant, all 12 processes of Co, Cu, Ni and W really gave oxides, but it gave the metal in 7. It was off by a mean 122 K (23% of the absolute temperature; +89 K with its sign) in 11 lowest reported temperatures of growth, most of all on the nitrides, against 79 K for guessing their median. In 11 temperatures of decomposition, many only bounds and none on Cu or Ni, it was off by 264 K (51%; +264 K), or 135 K (26%; +84 K) with graphite, against 66 K. Those figures count as 650 °C the 2 that didn't grow below that, and the 7 that didn't decompose (1 with graphite)."], "members": [{"member": "NiSi(010)", "note": "With shared crowding, 598 K. Any metal from the precursor by itself grows at this compound face's rates, though it would soon cover the face, so such growth may be false. As the precursor lands, a ligand already lets go of much of its hold on the metal, so its binding includes that, and its first barriers aren't those of the whole molecule. Whether a search finds such a form is partly chance, and can make similar precursors' binding differ by over 2 eV. The precursor's carbon has no sink in the model's main runs, so any that stays shuts the face, and limits the growth by assumption. A lack of deposition by the precursor alone, or a window's upper end, is therefore no sign that it's stable. In the other limit, if its carbon can also become graphite with no barrier, which may be too easy, the precursor alone first goes on depositing at 175 °C in rev-vdW-DF2. Only bare C atoms and chains become graphite, so any other fragments can jam the face, and delay that by over 100 K. Near or below the simulated amounts of Ni*, DFT's layers rebuild the face or react, so their saturation is unsure, and a real face may go on reacting.", "rev-vdW-DF2": 798.0, "r²SCAN+rVV10": 873.0, "optB88-vdW": 773.0, "RPBE": 548.0}, {"member": "NiSi(111)", "note": "No temperature can be given in rev-vdW-DF2, r²SCAN+rVV10, optB88-vdW and RPBE. The precursor's carbon has no sink in the model's main runs, so any that stays shuts the face, and limits the growth by assumption. A lack of deposition by the precursor alone, or a window's upper end, is therefore no sign that it's stable. In the other limit, if its carbon can also become graphite with no barrier, which may be too easy, the precursor alone still stops up to 650 °C in rev-vdW-DF2. Other residues, or fragments that don't reach bare C, can still shut the face, so that is no sign of stability either."}, {"member": "NiSi₂(111)", "note": "No temperature can be given in RPBE. With shared crowding, 823 K. Any metal from the precursor by itself grows at this compound face's rates, though it would soon cover the face, so such growth may be false. The precursor's carbon has no sink in the model's main runs, so any that stays shuts the face, and limits the growth by assumption. A lack of deposition by the precursor alone, or a window's upper end, is therefore no sign that it's stable. In the other limit, if its carbon can also become graphite with no barrier, which may be too easy, the precursor alone first goes on depositing at 550 °C in rev-vdW-DF2. Only bare C atoms and chains become graphite, so any other fragments can jam the face, and delay that by over 100 K.", "rev-vdW-DF2": 873.0, "r²SCAN+rVV10": 898.0, "optB88-vdW": 873.0}, {"member": "δ-Ni₂Si(100)", "note": "No temperature can be given in rev-vdW-DF2, optB88-vdW and RPBE. With shared crowding, 673 K. Any metal from the precursor by itself grows at this compound face's rates, though it would soon cover the face, so such growth may be false. As the precursor lands, a ligand already lets go of much of its hold on the metal, so its binding includes that, and its first barriers aren't those of the whole molecule. Whether a search finds such a form is partly chance, and can make similar precursors' binding differ by over 2 eV. The precursor's carbon has no sink in the model's main runs, so any that stays shuts the face, and limits the growth by assumption. A lack of deposition by the precursor alone, or a window's upper end, is therefore no sign that it's stable. In the other limit, if its carbon can also become graphite with no barrier, which may be too easy, the precursor alone first goes on depositing at 475 °C in rev-vdW-DF2. Only bare C atoms and chains become graphite, so any other fragments can jam the face, and delay that by over 100 K.", "r²SCAN+rVV10": 873.0}], "agreement": {"margin": 25.0, "all methods but RPBE": {"on_each_member's_sign": {"agree": 2, "disagree": 0}, "on_each_pair's_order": {"agree": 0, "disagree": 0, "too_close_to_tell": 1}}, "all methods": {"on_each_member's_sign": {"agree": 2, "disagree": 0}, "on_each_pair's_order": {"agree": 0, "disagree": 0, "too_close_to_tell": 1}}, "rev-vdW-DF2 against r²SCAN+rVV10": {"on_each_member's_sign": {"agree": 2, "disagree": 0}, "on_each_pair's_order": {"agree": 0, "disagree": 0, "too_close_to_tell": 1}, "mean_difference": -50.0, "mean_absolute_difference_as_percent_of_the_mean_size": 5.6, "mean_absolute_difference_in_changes_between_members_as_percent_of_their_mean_size": null}, "optB88-vdW against r²SCAN+rVV10": {"on_each_member's_sign": {"agree": 2, "disagree": 0}, "on_each_pair's_order": {"agree": 0, "disagree": 0, "too_close_to_tell": 1}, "mean_difference": -62.5, "mean_absolute_difference_as_percent_of_the_mean_size": 7.1, "mean_absolute_difference_in_changes_between_members_as_percent_of_their_mean_size": null}}}, {"quantity": "the lowest temperature at which one dose of the precursor by itself leaves a C atom a nm² in broken ligands, in K", "methods_and_checks": ["Our own mean-field simulations of thermal ALD on one face of the film, every 25 °C from 50 to 650 °C, with rate constants from plane-wave DFT: rev-vdW-DF2's structures and vibrations, and each functional's single points. Doses are 10 Pa of the precursor for 2 s and 100 Pa of each co-reactant for 10 s. optB88-vdW is close kin to rev-vdW-DF2, and RPBE has no dispersion, which can give a molecule a false barrier to landing. The model has only the film's own surface and buries free carbon only where a quantity says so, so it can miss the decomposition that ends a real window. It assumes that by-products never return, so that an uphill cycle can run, that a dose of Si or B limits itself, and that just one layer of a compound film can react in a cycle, and mixes freely. It also assumes that H and a co-reactant's own species don't crowd the precursor's, though in DFT's layers they do. Many windows rest on that, so a note gives rev-vdW-DF2's value with shared crowding where it differs. Each cycle has its own list of steps, whose choice can change a carbon-bearing precursor's growth hundreds of times, and decide whether there is any. A full layer can jam, since a step's products need their whole size in it, which can give a false lack of growth. Growth can be very sensitive to those sizes: making one residue 7% smaller cut one cycle's a hundredfold, and giving fragments that differ only in H their own sizes, in place of one, moved some onsets by over 200 K, in several functionals alike. Growth counts as the film's where it's near its composition, the precursor doesn't go on depositing with its residues, and no one foreign solid stays favoured, with over one atom a nm² of its foreign elements on the face, through all the doses (in unlimited growth, the precursor's) of the last cycle, or of most of the last ones where they swing. One usually is after some dose, so a real film may be impure. Growth doesn't count as self-limited where a longer dose of the precursor, or of a co-reactant with Al or Zn, was found to raise the deposit steeply, to several layers. All four functionals put every checked deposition from a halide, a carbonyl or RuO4 too far uphill, by about half of its enthalpy's mean size, so a lack of growth, or etching, may be false even where they agree. This model missed our pass mark against published processes (70% of each outcome right, and temperatures within 50 K, better than guessing their median and 75% in order). So did an earlier version, whose cases guided its changes. It ran at its own doses, on flat faces, and is fitted to no case, but wasn't built blind to any. Growth counted, self-limited or not, at any temperature that the paper tried, unless one foreign solid stayed favoured. The figures are rev-vdW-DF2's. Its new cases are too few for a pass. Of 6 processes that grew the metal, it grew it in 3, but all of those are just old cases with one more dose. In 6 that grew an oxide or a nitride, it grew no metal, but nothing else either. For 7 precursors, its temperatures of decomposition were a mean 219 K from the published ones (42% of the absolute temperature; +162 K with its sign), or 120 K (23%; +40 K) if their carbon can become graphite, against 85 K for guessing their median. Many of the published ones are only upper bounds, and one is disputed. On the old cases, which are no test of the changes, it grew the metal in 19 of the 24 that did (RPBE in 4, and rev-vdW-DF2 in 2 if every adsorbate crowds every other), and wrongly in 3 of the 11 that didn't. It was off by 78 K (16%; +58 K) in 18 lowest reported temperatures of growth, against 47 K for guessing, and by 267 K (50%; +255 K) in 8 of decomposition, or 126 K (24%; +37 K) with graphite, against 86 K. Temperatures outside 50 to 650 °C count as those ends, and without graphite 9 of the 15 precursors didn't decompose below 650 °C. Most of the processes that grew the metal burn the ligands of Ru, Rh or Ir, and none confirms the model's growth from a chloride, or of a silicide or an aluminide. The model also missed our pass mark on published processes for Co, Cu, Ni, Pt, W and four nitrides, with no silicide or aluminide among them. They were listed beforehand, but the model was then changed after runs on closely related cycles, and a few weren't calculated. In rev-vdW-DF2 it grew the metal in 13 of 15 that did (7 if every adsorbate crowds every other, and 4 in RPBE), though two of those were only a Cu precursor's own decomposition. The count stayed at 13 until more of nitrogen's steps were added, which made it 14, but that came after these results had been seen, so the gain is no test. It grew the metal in just 2 of 12 more that had been set aside as poorer tests. It grew a conducting nitride in 2 of 10 that did, and only from 450 °C. Of 28 that gave an oxide, another nitride or nothing, it wrongly grew the conductor in 11 (4 with that crowding), and nothing in 14. With O₂ or O₃ as the only co-reactant, all 12 processes of Co, Cu, Ni and W really gave oxides, but it gave the metal in 7. It was off by a mean 122 K (23% of the absolute temperature; +89 K with its sign) in 11 lowest reported temperatures of growth, most of all on the nitrides, against 79 K for guessing their median. In 11 temperatures of decomposition, many only bounds and none on Cu or Ni, it was off by 264 K (51%; +264 K), or 135 K (26%; +84 K) with graphite, against 66 K. Those figures count as 650 °C the 2 that didn't grow below that, and the 7 that didn't decompose (1 with graphite)."], "members": [{"member": "NiSi(010)", "note": "Perhaps lower in rev-vdW-DF2, r²SCAN+rVV10, optB88-vdW and RPBE. With shared crowding, 348 K. Any metal from the precursor by itself grows at this compound face's rates, though it would soon cover the face, so such growth may be false. As the precursor lands, a ligand already lets go of much of its hold on the metal, so its binding includes that, and its first barriers aren't those of the whole molecule. Whether a search finds such a form is partly chance, and can make similar precursors' binding differ by over 2 eV. The precursor's carbon has no sink in the model's main runs, so any that stays shuts the face, and limits the growth by assumption. A lack of deposition by the precursor alone, or a window's upper end, is therefore no sign that it's stable. In the other limit, if its carbon can also become graphite with no barrier, which may be too easy, the precursor alone first goes on depositing at 175 °C in rev-vdW-DF2. Only bare C atoms and chains become graphite, so any other fragments can jam the face, and delay that by over 100 K. Near or below the simulated amounts of Ni*, DFT's layers rebuild the face or react, so their saturation is unsure, and a real face may go on reacting.", "rev-vdW-DF2": 323.0, "r²SCAN+rVV10": 323.0, "optB88-vdW": 323.0, "RPBE": 323.0}, {"member": "NiSi(111)", "note": "Perhaps lower in rev-vdW-DF2, r²SCAN+rVV10 and optB88-vdW. With shared crowding, 473 K. The precursor's carbon has no sink in the model's main runs, so any that stays shuts the face, and limits the growth by assumption. A lack of deposition by the precursor alone, or a window's upper end, is therefore no sign that it's stable. In the other limit, if its carbon can also become graphite with no barrier, which may be too easy, the precursor alone still stops up to 650 °C in rev-vdW-DF2. Other residues, or fragments that don't reach bare C, can still shut the face, so that is no sign of stability either.", "rev-vdW-DF2": 323.0, "r²SCAN+rVV10": 323.0, "optB88-vdW": 323.0, "RPBE": 448.0}, {"member": "NiSi₂(111)", "note": "Perhaps lower in rev-vdW-DF2, r²SCAN+rVV10, optB88-vdW and RPBE. With shared crowding, 448 K. Any metal from the precursor by itself grows at this compound face's rates, though it would soon cover the face, so such growth may be false. The precursor's carbon has no sink in the model's main runs, so any that stays shuts the face, and limits the growth by assumption. A lack of deposition by the precursor alone, or a window's upper end, is therefore no sign that it's stable. In the other limit, if its carbon can also become graphite with no barrier, which may be too easy, the precursor alone first goes on depositing at 550 °C in rev-vdW-DF2. Only bare C atoms and chains become graphite, so any other fragments can jam the face, and delay that by over 100 K.", "rev-vdW-DF2": 323.0, "r²SCAN+rVV10": 323.0, "optB88-vdW": 323.0, "RPBE": 323.0}, {"member": "δ-Ni₂Si(100)", "note": "Perhaps lower in rev-vdW-DF2, r²SCAN+rVV10, optB88-vdW and RPBE. Any metal from the precursor by itself grows at this compound face's rates, though it would soon cover the face, so such growth may be false. As the precursor lands, a ligand already lets go of much of its hold on the metal, so its binding includes that, and its first barriers aren't those of the whole molecule. Whether a search finds such a form is partly chance, and can make similar precursors' binding differ by over 2 eV. The precursor's carbon has no sink in the model's main runs, so any that stays shuts the face, and limits the growth by assumption. A lack of deposition by the precursor alone, or a window's upper end, is therefore no sign that it's stable. In the other limit, if its carbon can also become graphite with no barrier, which may be too easy, the precursor alone first goes on depositing at 475 °C in rev-vdW-DF2. Only bare C atoms and chains become graphite, so any other fragments can jam the face, and delay that by over 100 K.", "rev-vdW-DF2": 323.0, "r²SCAN+rVV10": 323.0, "optB88-vdW": 323.0, "RPBE": 323.0}], "agreement": {"margin": 25.0, "all methods but RPBE": {"on_each_member's_sign": {"agree": 4, "disagree": 0}, "on_each_pair's_order": {"agree": 0, "disagree": 0, "too_close_to_tell": 6}}, "all methods": {"on_each_member's_sign": {"agree": 4, "disagree": 0}, "on_each_pair's_order": {"agree": 0, "disagree": 0, "too_close_to_tell": 6}}, "r²SCAN+rVV10 against rev-vdW-DF2": {"on_each_member's_sign": {"agree": 4, "disagree": 0}, "on_each_pair's_order": {"agree": 0, "disagree": 0, "too_close_to_tell": 6}, "mean_difference": 0.0, "mean_absolute_difference_as_percent_of_the_mean_size": 0.0, "mean_absolute_difference_in_changes_between_members_as_percent_of_their_mean_size": null}, "optB88-vdW against rev-vdW-DF2": {"on_each_member's_sign": {"agree": 4, "disagree": 0}, "on_each_pair's_order": {"agree": 0, "disagree": 0, "too_close_to_tell": 6}, "mean_difference": 0.0, "mean_absolute_difference_as_percent_of_the_mean_size": 0.0, "mean_absolute_difference_in_changes_between_members_as_percent_of_their_mean_size": null}, "RPBE against rev-vdW-DF2": {"on_each_member's_sign": {"agree": 4, "disagree": 0}, "on_each_pair's_order": {"agree": 0, "disagree": 0, "too_close_to_tell": 6}, "mean_difference": 31.2, "mean_absolute_difference_as_percent_of_the_mean_size": 9.7, "mean_absolute_difference_in_changes_between_members_as_percent_of_their_mean_size": null}}}, {"quantity": "the lowest temperature at which the precursor by itself goes on depositing if its carbon can also become graphite with no barrier, in K", "methods_and_checks": ["Our own mean-field simulations of thermal ALD on one face of the film, every 25 °C from 50 to 650 °C, with rate constants from plane-wave DFT: rev-vdW-DF2's structures and vibrations, and each functional's single points. Doses are 10 Pa of the precursor for 2 s and 100 Pa of each co-reactant for 10 s. optB88-vdW is close kin to rev-vdW-DF2, and RPBE has no dispersion, which can give a molecule a false barrier to landing. The model has only the film's own surface and buries free carbon only where a quantity says so, so it can miss the decomposition that ends a real window. It assumes that by-products never return, so that an uphill cycle can run, that a dose of Si or B limits itself, and that just one layer of a compound film can react in a cycle, and mixes freely. It also assumes that H and a co-reactant's own species don't crowd the precursor's, though in DFT's layers they do. Many windows rest on that, so a note gives rev-vdW-DF2's value with shared crowding where it differs. Each cycle has its own list of steps, whose choice can change a carbon-bearing precursor's growth hundreds of times, and decide whether there is any. A full layer can jam, since a step's products need their whole size in it, which can give a false lack of growth. Growth can be very sensitive to those sizes: making one residue 7% smaller cut one cycle's a hundredfold, and giving fragments that differ only in H their own sizes, in place of one, moved some onsets by over 200 K, in several functionals alike. Growth counts as the film's where it's near its composition, the precursor doesn't go on depositing with its residues, and no one foreign solid stays favoured, with over one atom a nm² of its foreign elements on the face, through all the doses (in unlimited growth, the precursor's) of the last cycle, or of most of the last ones where they swing. One usually is after some dose, so a real film may be impure. Growth doesn't count as self-limited where a longer dose of the precursor, or of a co-reactant with Al or Zn, was found to raise the deposit steeply, to several layers. All four functionals put every checked deposition from a halide, a carbonyl or RuO4 too far uphill, by about half of its enthalpy's mean size, so a lack of growth, or etching, may be false even where they agree. This model missed our pass mark against published processes (70% of each outcome right, and temperatures within 50 K, better than guessing their median and 75% in order). So did an earlier version, whose cases guided its changes. It ran at its own doses, on flat faces, and is fitted to no case, but wasn't built blind to any. Growth counted, self-limited or not, at any temperature that the paper tried, unless one foreign solid stayed favoured. The figures are rev-vdW-DF2's. Its new cases are too few for a pass. Of 6 processes that grew the metal, it grew it in 3, but all of those are just old cases with one more dose. In 6 that grew an oxide or a nitride, it grew no metal, but nothing else either. For 7 precursors, its temperatures of decomposition were a mean 219 K from the published ones (42% of the absolute temperature; +162 K with its sign), or 120 K (23%; +40 K) if their carbon can become graphite, against 85 K for guessing their median. Many of the published ones are only upper bounds, and one is disputed. On the old cases, which are no test of the changes, it grew the metal in 19 of the 24 that did (RPBE in 4, and rev-vdW-DF2 in 2 if every adsorbate crowds every other), and wrongly in 3 of the 11 that didn't. It was off by 78 K (16%; +58 K) in 18 lowest reported temperatures of growth, against 47 K for guessing, and by 267 K (50%; +255 K) in 8 of decomposition, or 126 K (24%; +37 K) with graphite, against 86 K. Temperatures outside 50 to 650 °C count as those ends, and without graphite 9 of the 15 precursors didn't decompose below 650 °C. Most of the processes that grew the metal burn the ligands of Ru, Rh or Ir, and none confirms the model's growth from a chloride, or of a silicide or an aluminide. The model also missed our pass mark on published processes for Co, Cu, Ni, Pt, W and four nitrides, with no silicide or aluminide among them. They were listed beforehand, but the model was then changed after runs on closely related cycles, and a few weren't calculated. In rev-vdW-DF2 it grew the metal in 13 of 15 that did (7 if every adsorbate crowds every other, and 4 in RPBE), though two of those were only a Cu precursor's own decomposition. The count stayed at 13 until more of nitrogen's steps were added, which made it 14, but that came after these results had been seen, so the gain is no test. It grew the metal in just 2 of 12 more that had been set aside as poorer tests. It grew a conducting nitride in 2 of 10 that did, and only from 450 °C. Of 28 that gave an oxide, another nitride or nothing, it wrongly grew the conductor in 11 (4 with that crowding), and nothing in 14. With O₂ or O₃ as the only co-reactant, all 12 processes of Co, Cu, Ni and W really gave oxides, but it gave the metal in 7. It was off by a mean 122 K (23% of the absolute temperature; +89 K with its sign) in 11 lowest reported temperatures of growth, most of all on the nitrides, against 79 K for guessing their median. In 11 temperatures of decomposition, many only bounds and none on Cu or Ni, it was off by 264 K (51%; +264 K), or 135 K (26%; +84 K) with graphite, against 66 K. Those figures count as 650 °C the 2 that didn't grow below that, and the 7 that didn't decompose (1 with graphite)."], "members": [{"member": "NiSi(010)", "note": "With shared crowding, 523 K. Any metal from the precursor by itself grows at this compound face's rates, though it would soon cover the face, so such growth may be false. As the precursor lands, a ligand already lets go of much of its hold on the metal, so its binding includes that, and its first barriers aren't those of the whole molecule. Whether a search finds such a form is partly chance, and can make similar precursors' binding differ by over 2 eV. The precursor's carbon has no sink in the model's main runs, so any that stays shuts the face, and limits the growth by assumption. A lack of deposition by the precursor alone, or a window's upper end, is therefore no sign that it's stable. In the other limit, if its carbon can also become graphite with no barrier, which may be too easy, the precursor alone first goes on depositing at 175 °C in rev-vdW-DF2. Only bare C atoms and chains become graphite, so any other fragments can jam the face, and delay that by over 100 K. Near or below the simulated amounts of Ni*, DFT's layers rebuild the face or react, so their saturation is unsure, and a real face may go on reacting.", "rev-vdW-DF2": 448.0, "r²SCAN+rVV10": 473.0, "optB88-vdW": 473.0, "RPBE": 498.0}, {"member": "NiSi(111)", "note": "No temperature can be given in rev-vdW-DF2, r²SCAN+rVV10 and optB88-vdW. With shared crowding, 923 K. The precursor's carbon has no sink in the model's main runs, so any that stays shuts the face, and limits the growth by assumption. A lack of deposition by the precursor alone, or a window's upper end, is therefore no sign that it's stable. In the other limit, if its carbon can also become graphite with no barrier, which may be too easy, the precursor alone still stops up to 650 °C in rev-vdW-DF2. Other residues, or fragments that don't reach bare C, can still shut the face, so that is no sign of stability either.", "RPBE": 923.0}, {"member": "NiSi₂(111)", "note": "No temperature can be given in RPBE. Any metal from the precursor by itself grows at this compound face's rates, though it would soon cover the face, so such growth may be false. The precursor's carbon has no sink in the model's main runs, so any that stays shuts the face, and limits the growth by assumption. A lack of deposition by the precursor alone, or a window's upper end, is therefore no sign that it's stable. In the other limit, if its carbon can also become graphite with no barrier, which may be too easy, the precursor alone first goes on depositing at 550 °C in rev-vdW-DF2. Only bare C atoms and chains become graphite, so any other fragments can jam the face, and delay that by over 100 K.", "rev-vdW-DF2": 823.0, "r²SCAN+rVV10": 873.0, "optB88-vdW": 848.0}, {"member": "δ-Ni₂Si(100)", "note": "With shared crowding, 673 K. Any metal from the precursor by itself grows at this compound face's rates, though it would soon cover the face, so such growth may be false. As the precursor lands, a ligand already lets go of much of its hold on the metal, so its binding includes that, and its first barriers aren't those of the whole molecule. Whether a search finds such a form is partly chance, and can make similar precursors' binding differ by over 2 eV. The precursor's carbon has no sink in the model's main runs, so any that stays shuts the face, and limits the growth by assumption. A lack of deposition by the precursor alone, or a window's upper end, is therefore no sign that it's stable. In the other limit, if its carbon can also become graphite with no barrier, which may be too easy, the precursor alone first goes on depositing at 475 °C in rev-vdW-DF2. Only bare C atoms and chains become graphite, so any other fragments can jam the face, and delay that by over 100 K.", "rev-vdW-DF2": 748.0, "r²SCAN+rVV10": 773.0, "optB88-vdW": 748.0, "RPBE": 748.0}], "agreement": {"margin": 25.0, "all methods but RPBE": {"on_each_member's_sign": {"agree": 3, "disagree": 0}, "on_each_pair's_order": {"agree": 3, "disagree": 0}}, "all methods": {"on_each_member's_sign": {"agree": 3, "disagree": 0}, "on_each_pair's_order": {"agree": 3, "disagree": 0}}, "r²SCAN+rVV10 against rev-vdW-DF2": {"on_each_member's_sign": {"agree": 3, "disagree": 0}, "on_each_pair's_order": {"agree": 3, "disagree": 0}, "mean_difference": 33.3, "mean_absolute_difference_as_percent_of_the_mean_size": 5.0, "mean_absolute_difference_in_changes_between_members_as_percent_of_their_mean_size": 6.7}, "optB88-vdW against rev-vdW-DF2": {"on_each_member's_sign": {"agree": 3, "disagree": 0}, "on_each_pair's_order": {"agree": 3, "disagree": 0}, "mean_difference": 16.7, "mean_absolute_difference_as_percent_of_the_mean_size": 2.5, "mean_absolute_difference_in_changes_between_members_as_percent_of_their_mean_size": 6.7}, "RPBE against rev-vdW-DF2": {"on_each_member's_sign": {"agree": 2, "disagree": 0}, "on_each_pair's_order": {"agree": 1, "disagree": 0}, "mean_difference": 25.0, "mean_absolute_difference_as_percent_of_the_mean_size": 4.2, "mean_absolute_difference_in_changes_between_members_as_percent_of_their_mean_size": 16.7}}}, {"quantity": "the width of the film's window of self-limited growth up to 400 °C, in K (25 for each temperature in it)", "methods_and_checks": ["Our own mean-field simulations of thermal ALD on one face of the film, every 25 °C from 50 to 650 °C, with rate constants from plane-wave DFT: rev-vdW-DF2's structures and vibrations, and each functional's single points. Doses are 10 Pa of the precursor for 2 s and 100 Pa of each co-reactant for 10 s. optB88-vdW is close kin to rev-vdW-DF2, and RPBE has no dispersion, which can give a molecule a false barrier to landing. The model has only the film's own surface and buries free carbon only where a quantity says so, so it can miss the decomposition that ends a real window. It assumes that by-products never return, so that an uphill cycle can run, that a dose of Si or B limits itself, and that just one layer of a compound film can react in a cycle, and mixes freely. It also assumes that H and a co-reactant's own species don't crowd the precursor's, though in DFT's layers they do. Many windows rest on that, so a note gives rev-vdW-DF2's value with shared crowding where it differs. Each cycle has its own list of steps, whose choice can change a carbon-bearing precursor's growth hundreds of times, and decide whether there is any. A full layer can jam, since a step's products need their whole size in it, which can give a false lack of growth. Growth can be very sensitive to those sizes: making one residue 7% smaller cut one cycle's a hundredfold, and giving fragments that differ only in H their own sizes, in place of one, moved some onsets by over 200 K, in several functionals alike. Growth counts as the film's where it's near its composition, the precursor doesn't go on depositing with its residues, and no one foreign solid stays favoured, with over one atom a nm² of its foreign elements on the face, through all the doses (in unlimited growth, the precursor's) of the last cycle, or of most of the last ones where they swing. One usually is after some dose, so a real film may be impure. Growth doesn't count as self-limited where a longer dose of the precursor, or of a co-reactant with Al or Zn, was found to raise the deposit steeply, to several layers. All four functionals put every checked deposition from a halide, a carbonyl or RuO4 too far uphill, by about half of its enthalpy's mean size, so a lack of growth, or etching, may be false even where they agree. This model missed our pass mark against published processes (70% of each outcome right, and temperatures within 50 K, better than guessing their median and 75% in order). So did an earlier version, whose cases guided its changes. It ran at its own doses, on flat faces, and is fitted to no case, but wasn't built blind to any. Growth counted, self-limited or not, at any temperature that the paper tried, unless one foreign solid stayed favoured. The figures are rev-vdW-DF2's. Its new cases are too few for a pass. Of 6 processes that grew the metal, it grew it in 3, but all of those are just old cases with one more dose. In 6 that grew an oxide or a nitride, it grew no metal, but nothing else either. For 7 precursors, its temperatures of decomposition were a mean 219 K from the published ones (42% of the absolute temperature; +162 K with its sign), or 120 K (23%; +40 K) if their carbon can become graphite, against 85 K for guessing their median. Many of the published ones are only upper bounds, and one is disputed. On the old cases, which are no test of the changes, it grew the metal in 19 of the 24 that did (RPBE in 4, and rev-vdW-DF2 in 2 if every adsorbate crowds every other), and wrongly in 3 of the 11 that didn't. It was off by 78 K (16%; +58 K) in 18 lowest reported temperatures of growth, against 47 K for guessing, and by 267 K (50%; +255 K) in 8 of decomposition, or 126 K (24%; +37 K) with graphite, against 86 K. Temperatures outside 50 to 650 °C count as those ends, and without graphite 9 of the 15 precursors didn't decompose below 650 °C. Most of the processes that grew the metal burn the ligands of Ru, Rh or Ir, and none confirms the model's growth from a chloride, or of a silicide or an aluminide. The model also missed our pass mark on published processes for Co, Cu, Ni, Pt, W and four nitrides, with no silicide or aluminide among them. They were listed beforehand, but the model was then changed after runs on closely related cycles, and a few weren't calculated. In rev-vdW-DF2 it grew the metal in 13 of 15 that did (7 if every adsorbate crowds every other, and 4 in RPBE), though two of those were only a Cu precursor's own decomposition. The count stayed at 13 until more of nitrogen's steps were added, which made it 14, but that came after these results had been seen, so the gain is no test. It grew the metal in just 2 of 12 more that had been set aside as poorer tests. It grew a conducting nitride in 2 of 10 that did, and only from 450 °C. Of 28 that gave an oxide, another nitride or nothing, it wrongly grew the conductor in 11 (4 with that crowding), and nothing in 14. With O₂ or O₃ as the only co-reactant, all 12 processes of Co, Cu, Ni and W really gave oxides, but it gave the metal in 7. It was off by a mean 122 K (23% of the absolute temperature; +89 K with its sign) in 11 lowest reported temperatures of growth, most of all on the nitrides, against 79 K for guessing their median. In 11 temperatures of decomposition, many only bounds and none on Cu or Ni, it was off by 264 K (51%; +264 K), or 135 K (26%; +84 K) with graphite, against 66 K. Those figures count as 650 °C the 2 that didn't grow below that, and the 7 that didn't decompose (1 with graphite)."], "members": [{"member": "NiSi(010)", "note": "Any metal from the precursor by itself grows at this compound face's rates, though it would soon cover the face, so such growth may be false. As the precursor lands, a ligand already lets go of much of its hold on the metal, so its binding includes that, and its first barriers aren't those of the whole molecule. Whether a search finds such a form is partly chance, and can make similar precursors' binding differ by over 2 eV. The precursor's carbon has no sink in the model's main runs, so any that stays shuts the face, and limits the growth by assumption. A lack of deposition by the precursor alone, or a window's upper end, is therefore no sign that it's stable. In the other limit, if its carbon can also become graphite with no barrier, which may be too easy, the precursor alone first goes on depositing at 175 °C in rev-vdW-DF2. Only bare C atoms and chains become graphite, so any other fragments can jam the face, and delay that by over 100 K. Growth counts as self-limited at 450 to 475 °C in RPBE, though it's unlimited at a lower temperature. Only thresholds tell the two apart, so it may still rise in step with the dose. At 125 °C in r²SCAN+rVV10 the cycles don't settle, but swing, and their mean is given. Such swings need the model's uniform layer, and may not be real. Near or below the simulated amounts of Ni*, DFT's layers rebuild the face or react, so their saturation is unsure, and a real face may go on reacting.", "rev-vdW-DF2": 0.0, "r²SCAN+rVV10": 0.0, "optB88-vdW": 0.0, "RPBE": 25.0}, {"member": "NiSi(111)", "note": "The precursor's carbon has no sink in the model's main runs, so any that stays shuts the face, and limits the growth by assumption. A lack of deposition by the precursor alone, or a window's upper end, is therefore no sign that it's stable. In the other limit, if its carbon can also become graphite with no barrier, which may be too easy, the precursor alone still stops up to 650 °C in rev-vdW-DF2. Other residues, or fragments that don't reach bare C, can still shut the face, so that is no sign of stability either.", "rev-vdW-DF2": 0.0, "r²SCAN+rVV10": 0.0, "optB88-vdW": 0.0, "RPBE": 0.0}, {"member": "NiSi₂(111)", "note": "With shared crowding, 0 K. At 300 °C rev-vdW-DF2 favours solid C after Ni(CH2CHCH2)Cp, by 1.19 eV an atom. The model keeps such atoms on top, for another dose to remove, so a real film may be less pure, or that solid. Any metal from the precursor by itself grows at this compound face's rates, though it would soon cover the face, so such growth may be false. The precursor's carbon has no sink in the model's main runs, so any that stays shuts the face, and limits the growth by assumption. A lack of deposition by the precursor alone, or a window's upper end, is therefore no sign that it's stable. In the other limit, if its carbon can also become graphite with no barrier, which may be too easy, the precursor alone first goes on depositing at 550 °C in rev-vdW-DF2. Only bare C atoms and chains become graphite, so any other fragments can jam the face, and delay that by over 100 K. At 125 °C in rev-vdW-DF2 the cycles don't settle, but swing, and their mean is given. Such swings need the model's uniform layer, and may not be real. In rev-vdW-DF2 at 100 °C a dose converts or removes nearly all of the main solid in the one layer within reach, so with a deeper reach it might go on.", "rev-vdW-DF2": 225.0, "r²SCAN+rVV10": 250.0, "optB88-vdW": 175.0, "RPBE": 0.0}, {"member": "δ-Ni₂Si(100)", "note": "Any metal from the precursor by itself grows at this compound face's rates, though it would soon cover the face, so such growth may be false. As the precursor lands, a ligand already lets go of much of its hold on the metal, so its binding includes that, and its first barriers aren't those of the whole molecule. Whether a search finds such a form is partly chance, and can make similar precursors' binding differ by over 2 eV. The precursor's carbon has no sink in the model's main runs, so any that stays shuts the face, and limits the growth by assumption. A lack of deposition by the precursor alone, or a window's upper end, is therefore no sign that it's stable. In the other limit, if its carbon can also become graphite with no barrier, which may be too easy, the precursor alone first goes on depositing at 475 °C in rev-vdW-DF2. Only bare C atoms and chains become graphite, so any other fragments can jam the face, and delay that by over 100 K. Near or below the simulated amounts of Si*, DFT's layers rebuild the face or react, so their saturation is unsure, and a real face may go on reacting.", "rev-vdW-DF2": 0.0, "r²SCAN+rVV10": 0.0, "optB88-vdW": 0.0, "RPBE": 0.0}], "agreement": {"margin": 25.0, "all methods but RPBE": {"on_each_member's_sign": {"agree": 1, "disagree": 0, "too_close_to_tell": 3}, "on_each_pair's_order": {"agree": 3, "disagree": 0, "too_close_to_tell": 3}}, "all methods": {"on_each_member's_sign": {"agree": 0, "disagree": 0, "too_close_to_tell": 4}, "on_each_pair's_order": {"agree": 0, "disagree": 0, "too_close_to_tell": 6}}, "r²SCAN+rVV10 against rev-vdW-DF2": {"on_each_member's_sign": {"agree": 1, "disagree": 0, "too_close_to_tell": 3}, "on_each_pair's_order": {"agree": 3, "disagree": 0, "too_close_to_tell": 3}, "mean_difference": 6.25, "mean_absolute_difference_as_percent_of_the_mean_size": 11.1, "mean_absolute_difference_in_changes_between_members_as_percent_of_their_mean_size": 11.1}, "optB88-vdW against rev-vdW-DF2": {"on_each_member's_sign": {"agree": 1, "disagree": 0, "too_close_to_tell": 3}, "on_each_pair's_order": {"agree": 3, "disagree": 0, "too_close_to_tell": 3}, "mean_difference": -12.5, "mean_absolute_difference_as_percent_of_the_mean_size": 22.2, "mean_absolute_difference_in_changes_between_members_as_percent_of_their_mean_size": 22.2}, "RPBE against rev-vdW-DF2": {"on_each_member's_sign": {"agree": 0, "disagree": 0, "too_close_to_tell": 4}, "on_each_pair's_order": {"agree": 0, "disagree": 0, "too_close_to_tell": 6}, "mean_difference": -50.0, "mean_absolute_difference_as_percent_of_the_mean_size": 111.1, "mean_absolute_difference_in_changes_between_members_as_percent_of_their_mean_size": 111.1}}}]}